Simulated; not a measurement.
{"reaction": "ScCl3 + SiH2Cl2 → Sc(SiHCl2)Cl2 + HCl", "what": "Silylation in the gas: the SiHCl2 of SiH2Cl2 takes the place of Cl on Sc, and that leaves with its H.", "about": "One reaction of two uncharged molecules in the gas. The first is a precursor for atomic layer or chemical vapour deposition, a fragment of one or the product of its earlier exchanges, and the other a co-reactant, etchant, by-product or radical that it may meet. Such reactions run where doses overlap, and are only analogues of those on a surface. The reaction was listed by rule, so the same pair may react faster in another way, and its molecules may never have been made. Each is taken as a monomer, though some, such as BH3 and many of Al's, dimerise. Formulas show which atoms are joined, and no multiple bonds.", "method": {"program": "PySCF 2.15.1, in Gaussian basis sets with density fitting. Elements beyond Kr have scalar-relativistic core potentials, and lighter ones no relativity.", "search": "The learned potential OrbMol-v2 searched each molecule's shapes, conformers and spins. It sought the path from random guesses with the bonds half made, and by drawing the free molecules together, and followed each saddle down on both sides. Isomers of one complex are taken to interconvert freely.", "structures": "The lowest few forms of each molecule and the lowest path's saddles were relaxed in ωB97X-D3(BJ), in def2-TZVP with def2-SVP on C and H. So were that path's intermediates, and the reactants' complex and the deepest one where the potential binds them by over 34 kJ/mol, in one whole spin. That functional also gave the harmonic vibrations (by finite differences), the dipoles, the Mayer bond orders and the Hirshfeld charges, whose free atoms are spherical, spin-restricted Hartree–Fock ones.", "energies": "Single points on those structures in def2-TZVPD, with no counterpoise correction. ωB97M-V is the main method, and each molecule has the spin that is lowest in it. Open shells are unrestricted, and so is a singlet saddle, pair's complex or molecule with a partly filled d shell, where ωB97X-D3(BJ) finds that lower. Those states were tested for stability only in that functional, from which the others start. The d⁰ molecules of Cr, Ru and Os were tested too, unless a doubt says otherwise, but are taken as open shells only where all four functionals prefer that by 8 kJ/mol or more, since exact exchange favours it. Other singlet molecules are restricted and untested. r²SCAN has no exact exchange, and usually puts barriers too low. Spin–orbit coupling is left out, but for the levels of free O, OH and halogen atoms, which are from separate first-order PBE0 runs in our DFT code.", "CCSD(T)": "On restricted Hartree–Fock orbitals with a frozen core, in def2-TZVPP, plus MP2's change on going to def2-QZVPP. It isn't extrapolated to a complete basis. Transition metals' outer s and p shells, and the d shells of Ga to Br and In to I, are correlated in these valence bases with no counterpoise correction, which overbinds their saddles and complexes (by up to 26 kJ/mol, or 39%, in a few tests in MP2).", "thermal_terms": "Ideal gases at 1 bar, of rigid rotors with unscaled harmonic vibrations, each in one conformer. The entropy of modes under about 100 cm⁻¹ is damped by Grimme's formula. All the methods share these terms.", "rates": "Transition-state theory from the free reactants over each saddle, with Eckart's tunnelling. That is in series with their meeting, as hard spheres 5 Å across, and with the products' parting, by detailed balance with such a meeting (or for a single product, with its falling apart at kT/h). They're forward rates, in the limit of high pressure, with any complex in a steady state. An error of 10 kJ/mol changes one eightfold at 300 °C. The shared entropies' error can be tenfold too, and isn't in the spread."}, "known_errors": ["Against measurements on small molecules, ωB97M-V missed three of our five marks. Its reaction enthalpies are off by 7 kJ/mol on average (8%) in 27 cases with no transition metal, which passed, and by 20 (24%) in 14 with one, which missed. Its 16 rates of abstraction are off threefold on average, which passed. Its 12 other rates are off twentyfold, and their changes between like cases by 106%, which missed. The worst are its only two of transition metals: Ti(NMe2)4 with NH3 is ten million times too slow, for no known reason, and Fe(CO)4 with H2, which changes spin, 20,000 times too fast. Its 20 activation energies are off by 7 kJ/mol (42%), which missed. In that order CCSD(T), which lacks that Ti case, is off by 6%, 16%, elevenfold, eightfold and 21%. Four more cases have no calculated rate. Nearly all the rates are of silanes and germanes, and none is of Mo, W, Ru, Rh or Ir, nor of an exchange between centres, a silylation, an addition to an oxo or a transfer of O.", "In 47 random cases with a rate, most of them small, a separate search from other random starts gave one over ten times higher in 1 (2%), by 300,000 times, and over ten times lower in 2.", "DFT refines only the potential's lowest saddle for a stage, unless that fails. "], "molecules": {"ScCl3": {"spin": "singlet", "reacting_bonds": ["Sc–Cl 2.27 Å, order 1.09"], "charges_e": ["Sc +0.70"], "dipole_D": 0.01, "symmetry_number": 6}, "SiH2Cl2": {"spin": "singlet", "reacting_bonds": ["H–Si 1.47 Å, order 0.94"], "dipole_D": 1.23, "symmetry_number": 2}, "Sc(SiHCl2)Cl2": {"spin": "singlet", "reacting_bonds": ["Sc–Si 2.62 Å, order 0.72"], "charges_e": ["Sc +0.49"], "dipole_D": 1.93, "symmetry_number": 1}, "HCl": {"spin": "singlet", "reacting_bonds": ["H–Cl 1.28 Å, order 0.99"], "dipole_D": 1.26, "symmetry_number": 1}}, "reaction_enthalpy_at_298_K_kJ_mol": {"ωB97M-V": 152.0, "PW6B95-D3(BJ)": 146.9, "PBE0-D3(BJ)": 144.8, "r²SCAN-D4": 154.4, "CCSD(T)": 152.1, "range": "9.6 kJ/mol, 6% of their mean size", "signs": "agree"}, "of_which_zero_point_kJ_mol": -6.9, "reaction_entropy_at_298_K_J_mol_K": -3.6, "ωB97M-V_reaction_free_energy_at_1_bar_kJ_mol": {"100 °C": 153.9, "200 °C": 154.9, "300 °C": 155.8, "400 °C": 156.7}, "paths": [{"whole_spin": "singlet", "tries": 192, "path": "The lowest that one search found. A lower one may exist.", "another_search": "Those tries were in two searches, and the other's path is 1.0 powers of ten slower at 300 °C in ωB97M-V.", "stages": [{"no_barrier": "On the potential the free products can fall together into the reactants' complex with no barrier. ωB97X-D3(BJ) single points at 21 places on that approach, from +0 to -236 kJ/mol over those molecules in their lowest spins, show none over 4 kJ/mol, though one between two of them wouldn't show, and that functional and basis tend to bind more than ωB97M-V does."}], "lowest_complexes_found": [{"what": "the reactants' complex", "enthalpy_over_the_free_reactants_at_298_K_kJ_mol": {"ωB97M-V": -66.2, "PW6B95-D3(BJ)": -67.0, "PBE0-D3(BJ)": -66.8, "r²SCAN-D4": -65.0, "range": "2.0 kJ/mol, 3% of their mean size", "signs": "agree"}, "entropy_at_298_K_J_mol_K": -147.3, "parting": ["Sc–Cl 2.30 Å, order 0.97", "H–Si 1.47 Å, order 0.95"], "forming": ["Sc–Si 3.53 Å, order 0.00", "H–Cl 3.07 Å, order 0.00"], "other_bonds_between_the_two": ["Sc–Cl 2.57 Å, order 0.40"], "charge_on_the_first_reactants_atoms_e": -0.26}]}], "rates": {"caution": "Some of these results are doubtful; see the notes after them.", "no_saddle": "The methods enter only by the reaction's free energy, so their agreement says nothing of the rate's error.", "°C": [100, 200, 300, 400], "log10_rate_constant_cm3_per_molecule_and_s": {"ωB97M-V": [-30.9, -26.4, -23.5, -21.4], "PW6B95-D3(BJ)": [-30.2, -25.9, -23.0, -21.0], "PBE0-D3(BJ)": [-29.9, -25.7, -22.9, -20.9], "r²SCAN-D4": [-31.3, -26.7, -23.7, -21.6], "CCSD(T)": [-31.0, -26.5, -23.5, -21.4], "range": [1.4, 1.0, 0.8, 0.7]}, "ωB97M-V_log10_chance_per_collision": [-21.4, -17.0, -14.1, -12.0], "ωB97M-V_limited_at_300_°C_by": "the products' parting, so this is only a ceiling, and the need to line up can make the real rate far lower", "notes_on_the_results": {"caution": ["The other search's path has a saddle, whose enthalpy in ωB97M-V is +117 kJ/mol over the free reactants, and gives a log10 rate constant of -24.5 at 300 °C. The path here may go through as narrow a pass, whose entropy its ceiling leaves out, so the real rate may be as low as that."]}}, "doubts": ["Some of these results are doubtful; see the notes after them."], "notes_on_the_results": {"doubts": ["The other search's path has a saddle, whose enthalpy in ωB97M-V is +117 kJ/mol over the free reactants, and gives a log10 rate constant of -24.5 at 300 °C. The path here may go through as narrow a pass, whose entropy its ceiling leaves out, so the real rate may be as low as that.", "In the product an atom bridges the metal and a Si (Si–Cl 2.28 Å, order 0.70), which its formula doesn't show."]}, "run_times": ["search over shapes, conformers and spins, with the learned potential OrbMol-v2, 4 runs (2 to 7 atoms): 10 to 24 s each on 4 vCPUs (AMD EPYC, Intel Xeon).", "ωB97X-D3(BJ) relaxations and vibrations, and single points in four functionals, in PySCF, 3 runs (4 to 7 atoms): 77 to 294 s each on 8 vCPUs (AMD EPYC).", "ωB97X-D3(BJ) relaxations and vibrations, and single points in four functionals, in PySCF, 2 runs (2 to 5 atoms): 8 to 66 s each on 4 vCPUs (AMD EPYC).", "search for a reaction's path, with the learned potential OrbMol-v2, 2 runs (9 atoms): 172 to 200 s each on 16 vCPUs (AMD EPYC, Intel Xeon).", "ωB97X-D3(BJ) saddle search and vibrations, and single points in four functionals, in PySCF (9 atoms): 2,293 s on 8 vCPUs (AMD EPYC).", "ωB97X-D3(BJ) relaxation of a complex, its vibrations, and single points in four functionals, in PySCF, 2 runs (9 atoms): 852 to 895 s each on 8 vCPUs (AMD EPYC).", "CCSD(T) in a triple-zeta basis, and MP2 in that and a quadruple-zeta one, in PySCF, 2 runs (7 to 9 atoms): 676 to 2,436 s each on 16 vCPUs (AMD EPYC).", "ωB97X-D3(BJ) single points along a path, in PySCF (9 atoms): 342 s on 8 vCPUs (AMD EPYC).", "CCSD(T) in a triple-zeta basis, and MP2 in that and a quadruple-zeta one, in PySCF (4 atoms): 182 s on 8 vCPUs (AMD EPYC).", "CCSD(T) in a triple-zeta basis, and MP2 in that and a quadruple-zeta one, in PySCF, 2 runs (2 to 5 atoms): 4 to 63 s each on 4 vCPUs (AMD EPYC).", "search for forms with a further donor on the metal, with the learned potential OrbMol-v2 (7 atoms): 28 s on 8 vCPUs (AMD EPYC)."]}